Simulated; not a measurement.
{"material": "P6₂22 NbSi₂(10-10) on C2/m In₂Si₂O₇(010)", "family": "metals on semiconductors and insulators", "design": {"substrate": "In2Si2O7", "film": "NbSi2", "fit": 1}, "method": "One abrupt interface between two stoichiometric slabs in vacuum, at 0 K, with the film strained to the substrate. Indices are on the axes of each space group's standard setting. Each crystal was relaxed beforehand in r²SCAN+rVV10 in VASP. The learned potential PET-MAD ranked its faces and endings, and with D3 chose the arrangement, and but for magnetic metals and some other magnets set the film's thinning and inner displacements and each slab's far face, which DFT holds as they are. r²SCAN+rVV10 in our DFT code (PAW, 480 eV, dipole correction) relaxed up to 6 Å on each side of the interface, and the same atoms of each slab alone, for up to three pairs of endings. The values are those of the pair with the highest work of separation less the cost of its two cuts, which is the potential's less what the bare slabs gain in DFT. Band edges are those of the unstrained bulk crystals in HSE06, plus any spin–orbit shift from r²SCAN in VASP, lined up by the atoms' potentials in each slab's middle, and followed to the interface along any field there.", "check_against_measurements": {"summary": "The barriers were compared with published measurements on 249 pairs, whatever face was measured and with a pair's two barriers related by its measured gap, and were 0.45 eV off for electrons and 0.53 for holes (root mean square), with the largest misses on wide gaps. Their differences between two substrates under one metal beat predicting none, though for electrons only narrowly without the gaps of over 5 eV, but those between two metals on one substrate didn't: they were 0.44 eV off against 0.38, though 70% of those measured at 0.2 eV or more had the right sign. The works were compared with those of 62 pairs, mostly from liquid drops on ceramics or glass and then raised by 28% (the median by which the solid metals' calculated surface energies exceed their liquids' measured surface tensions), and were 0.76 J/m² too high on average, most of all on nitrides, SiC and diamond, and their differences were worse than predicting none (1.04 against 0.54 J/m²). The dipole is unchecked. Where two metals' barriers were calculated to differ by 0.65 eV or more, the measured difference was typically a third of that, so a ranking of metals is the calculation's, and may not hold in real contacts. The 25 electron barriers that were calculated at 0.6 eV or less, with 1.5 eV or more for holes, were 0.5 eV too low on average. About a fifth of the library was added after this comparison: most of its magnets, ordered alloys and semimetals, every crystal of over 24 atoms, and those with Pr, Nd or a noble gas. Eleven electron barriers with those metals, seven of them Cr's, were then 0.77 eV off, or 0.43 without Cr on BN, which was 2.2 eV too low. Three more were stopped unfinished.", "properties": {"electron barrier": {"bar": "missed, with an error in a change of substrate of 0.63 eV, against a bar of 0.40 and 1.31 for predicting no change", "least_change_taken_as_resolved": "0.65 eV"}, "hole barrier": {"bar": "missed, with an error in a change of substrate of 0.80 eV, against a bar of 0.40 and 1.71 for predicting no change", "least_change_taken_as_resolved": "0.8 eV"}}, "failed": {"a barrier's change between two metals on one substrate": "an error of 0.44 eV, against a bar of 0.40 and 0.38 for predicting no change", "work of separation": "an error in a change of 1.04 J/m², against a bar of 0.45 and 0.54 for predicting no change"}}, "known_limit": "Against measurements of liquid metals on crystals with a gap, this method's works of separation did worse than predicting no change. They are those of ideal, clean faces, and can be many times the measured ones, above all on diamond, SiC and nitrides.", "warnings": ["Nothing tests how far the two crystals would react in time, or whether this interface could be grown. Other faces, endings or oxygen contents can give very different values."], "substrate": {"formula": "In2Si2O7", "space_group": "C2/m", "lattice_lengths_A": [6.643, 8.621, 4.704], "face": "(010)", "cells_in_the_ending": 1, "outer_planes_before_relaxing": "In, O₂ at 0.3 Å, Si₂O₃ at 1.7 Å", "on_the_relaxed_bare_face": "each element's outermost atom lies at a depth of 0.0 Å for O, 0.1 Å for In and 1.4 Å for Si", "hse06_gap_eV": 4.78, "r2scan_rvv10_gap_without_spin_orbit_coupling_eV": 3.6, "spin_orbit_coupling_included": true, "bare_ionisation_energy_eV": 7.86, "bare_electron_affinity_eV": 3.08}, "film": {"formula": "NbSi2", "space_group": "P6_222", "lattice_lengths_A": [4.785, 4.785, 6.576], "face": "(10-10)", "cells_in_the_ending": 1, "outer_planes_before_relaxing": "Nb, Si₂ at 0.7 Å, Si at 1.3 Å, Nb₂ at 2.1 Å", "on_the_relaxed_bare_face": "each element's outermost atom lies at a depth of 0.0 Å for Nb and 0.5 Å for Si", "note": "The lattice lengths are the unstrained crystal's, and the bare levels the strained film's.", "bare_work_function_eV": 3.53}, "fit": "3 cells of NbSi₂(10-10) on 3 of In₂Si₂O₇(010), with [1-210] along [001], in 91.4 Å² and 246 atoms; the film is strained by −0.8% and −2.3% in the plane and +0.8% along its normal", "values": {"electron_barrier_eV": 0.59, "hole_barrier_eV": 4.19, "work_of_separation_J_per_m2": 2.5, "shortest_distance_across_A": 1.83, "interface_dipole_eV": -0.14}, "standard_errors": {}, "definitions": {"electron_barrier_eV": "The substrate's conduction edge less the Fermi level.", "hole_barrier_eV": "The Fermi level less the substrate's valence edge.", "work_of_separation_J_per_m2": "The energy to part the interface into two relaxed slabs, with the film still strained.", "shortest_distance_across_A": "The shortest distance between an atom of the substrate and one of the film.", "interface_dipole_eV": "How far joining raises the film's levels against the substrate's, from where a common vacuum level puts them."}, "search": ["the learned potential PET-MAD, with D3's dispersion, relaxed 30 placings of 3 pairs of endings, and has a work of separation of 2.68 J/m² for this one", "In₂Si₂O₇ ends, before relaxing and in one cell of its face, in In, O₂ at 0.3 Å, Si₂O₃ at 1.7 Å", "NbSi₂ ends, before relaxing and in one cell of its face, in Nb, Si₂ at 0.7 Å, Si at 1.3 Å, Nb₂ at 2.1 Å", "NbSi₂ is chiral, and the search may have laid it in either hand"], "other_endings": ["in the same DFT with NbSi₂ ending in Si₂, Si at 0.7 Å, Nb₂ at 1.4 Å, Si at 2.2 Å, which ranks 0.46 J/m² behind: electron barrier 1.07 eV, hole barrier 3.71 eV, dipole +0.37 eV and work of separation 2.01 J/m², with a bare work function of 4.52 eV for NbSi₂ and Si–O nearest across (its joined cell's furthest atom, of O, moved 0.66 Å)", "in the same DFT with NbSi₂ ending in Si₂, Nb at 0.7 Å, Si₂ at 1.3 Å, Si at 2.0 Å, which ranks 0.59 J/m² behind: electron barrier 0.79 eV, hole barrier 3.98 eV, dipole +0.83 eV and work of separation 2.14 J/m², with a bare work function of 4.70 eV for NbSi₂ and Si–O nearest across (its joined cell's furthest atom, of Si, moved 1.71 Å; less sure, for a rearranged joined cell and a rearranged bare slab)"], "bonding": "shortest distance across 1.83 Å (Si–O, the film's atom first); contacts within 1.17 times their covalent radii and 0.7 Å of both atoms' shortest: Si–O 1.1 per nm² at 1.83 Å, Nb–O 6.6 per nm² at 2.00–2.36 Å, Si–In 4.4 per nm² at 2.48–2.68 Å", "structure": {"cell_A": [[4.704, 0.0, 0.0], [0.298, 19.437, 0.0], [0.0, 0.0, 48.0]], "symbols": "In O O Si Si O O O O O In In O O Si Si O O O O O In In O O Si Si O O O O O In In O O Si Si O O O O O In In O O Si Si O O O O O In In O O Si Si O O O O O In In O O Si Si O O O O O In In O O Si Si O O O O O In In O O Si Si O O O O O In In O O Si Si O O O O O In In O O Si Si O O O O O In In O O Si Si O O O O O In In O O Si Si O O O O O In In O O Si Si O O O O O In In O O Si Si O O O O O In Si Si Si Nb Nb Si Si Si Nb Si Si Si Nb Nb Si Si Si Nb Si Si Si Nb Nb Si Si Si Nb Si Si Si Nb Nb Si Si Si Nb Si Si Si Nb Nb Si Si Si Nb Si Si Si Nb Nb Si Si Si Nb Si Si Si Nb Nb Si Si Si Nb Si Si Si Nb Nb Si Si Si Nb Si Si Si Nb Nb Si Si Si Nb", "substrate_atoms": 165, "positions_from_the_learned_potential_A": [[3.97, 3.24, 7.51], [0.71, 1.8, 7.4], [2.52, 4.68, 7.4], [1.68, 5.08, 8.75], [1.56, 1.4, 8.75], [2.35, 0.0, 8.51], [0.44, 4.04, 9.03], [2.79, 2.44, 9.03], [2.6, 5.06, 10.11], [0.63, 1.42, 10.11], [3.97, 3.24, 10.6], [4.7, 0.0, 11.52], [4.64, 4.77, 11.88], [3.3, 1.71, 11.87], [2.36, 1.81, 13.2], [0.87, 4.67, 13.2], [1.62, 3.24, 13.2], [1.17, 0.71, 13.2], [2.07, 5.77, 13.2], [3.29, 1.72, 14.55], [4.65, 4.76, 14.55], [0.0, 0.0, 14.86], [3.97, 3.24, 15.85], [0.68, 1.52, 16.17], [2.55, 4.96, 16.17], [1.63, 5.05, 17.51], [1.61, 1.43, 17.51], [2.35, 0.0, 17.51], [0.43, 3.95, 17.51], [2.8, 2.53, 17.51], [2.55, 4.96, 18.86], [0.68, 1.52, 18.86], [3.97, 3.24, 19.17], [0.0, 0.0, 20.16], [4.65, 4.76, 20.48], [3.29, 1.72, 20.48], [2.36, 1.81, 21.82], [0.87, 4.67, 21.82], [1.62, 3.24, 21.82], [1.17, 0.71, 21.82], [2.07, 5.77, 21.82], [3.25, 1.69, 23.18], [4.69, 4.79, 23.18], [0.01, 0.04, 23.45], [3.98, 3.24, 24.41], [0.57, 1.64, 24.76], [2.64, 4.8, 24.73], [1.74, 5.06, 26.06], [1.49, 1.37, 26.07], [1.26, 6.55, 25.64], [0.45, 4.07, 26.14], [2.73, 2.43, 26.16], [2.64, 5.09, 27.44], [0.57, 1.22, 27.41], [4.03, 3.08, 27.67], [2.5, 9.72, 7.51], [3.95, 8.28, 7.4], [1.05, 11.16, 7.4], [0.21, 11.56, 8.75], [4.79, 7.88, 8.75], [0.88, 6.48, 8.51], [3.68, 10.52, 9.03], [1.32, 8.92, 9.03], [1.13, 11.54, 10.11], [3.87, 7.9, 10.11], [2.5, 9.72, 10.6], [3.23, 6.48, 11.52], [3.17, 11.24, 11.88], [1.83, 8.19, 11.87], [0.89, 8.29, 13.2], [4.11, 11.15, 13.2], [4.85, 9.72, 13.2], [4.4, 7.19, 13.2], [0.6, 12.25, 13.2], [1.82, 8.19, 14.55], [3.19, 11.24, 14.55], [3.24, 6.48, 14.86], [2.5, 9.72, 15.85], [3.92, 8.0, 16.17], [1.08, 11.43, 16.17], [4.86, 11.53, 17.51], [0.14, 7.91, 17.51], [0.88, 6.48, 17.51], [3.67, 10.43, 17.51], [1.33, 9.01, 17.51], [1.08, 11.43, 18.86], [3.92, 8.0, 18.86], [2.5, 9.72, 19.17], [3.24, 6.48, 20.16], [3.19, 11.24, 20.48], [1.82, 8.19, 20.48], [0.89, 8.29, 21.82], [4.11, 11.15, 21.82], [4.85, 9.72, 21.82], [4.4, 7.19, 21.82], [0.6, 12.25, 21.82], [1.82, 8.21, 23.19], [3.16, 11.22, 23.2], [3.23, 6.46, 23.48], [2.54, 9.67, 24.51], [3.92, 7.99, 24.87], [0.94, 11.62, 24.86], [4.76, 11.63, 26.19], [0.33, 7.79, 26.06], [3.89, 12.98, 26.71], [3.58, 10.51, 26.17], [1.33, 9.08, 26.22], [0.96, 11.61, 27.54], [4.4, 7.37, 27.48], [2.4, 10.01, 27.94], [1.03, 16.2, 7.51], [2.48, 14.76, 7.4], [4.29, 17.64, 7.4], [3.44, 18.04, 8.75], [3.32, 14.36, 8.75], [4.12, 12.96, 8.51], [2.21, 17.0, 9.03], [4.56, 15.4, 9.03], [4.37, 18.01, 10.11], [2.4, 14.38, 10.11], [1.03, 16.2, 10.6], [1.77, 12.96, 11.52], [1.7, 17.72, 11.88], [0.36, 14.67, 11.87], [4.13, 14.77, 13.2], [2.64, 17.63, 13.2], [3.38, 16.2, 13.2], [2.94, 13.67, 13.2], [3.83, 18.73, 13.2], [0.35, 14.67, 14.55], [1.72, 17.72, 14.55], [1.77, 12.96, 14.86], [1.03, 16.2, 15.85], [2.45, 14.48, 16.17], [4.32, 17.91, 16.17], [3.4, 18.01, 17.51], [3.37, 14.39, 17.51], [4.12, 12.96, 17.51], [2.2, 16.91, 17.51], [4.57, 15.49, 17.51], [4.32, 17.91, 18.86], [2.45, 14.48, 18.86], [1.03, 16.2, 19.17], [1.77, 12.96, 20.16], [1.72, 17.72, 20.48], [0.35, 14.67, 20.48], [4.13, 14.77, 21.82], [2.64, 17.63, 21.82], [3.38, 16.2, 21.82], [2.94, 13.67, 21.82], [3.83, 18.73, 21.82], [0.33, 14.63, 23.19], [1.72, 17.71, 23.16], [1.79, 12.94, 23.47], [0.99, 16.18, 24.37], [2.37, 14.37, 25.01], [4.34, 17.88, 24.7], [3.26, 18.08, 25.89], [3.31, 14.47, 26.32], [2.43, 19.4, 25.6], [2.18, 16.88, 25.97], [4.6, 15.43, 26.1], [3.98, 18.21, 27.32], [2.62, 14.9, 27.79], [0.94, 16.44, 27.61], [2.56, 1.58, 40.6], [0.8, 17.16, 40.6], [4.18, 19.08, 40.12], [0.33, 1.84, 39.4], [3.03, 16.89, 39.4], [1.83, 19.08, 38.81], [0.71, 16.91, 37.97], [2.66, 1.81, 37.97], [4.18, 19.08, 37.33], [0.43, 1.79, 36.69], [2.94, 16.93, 36.69], [1.83, 19.08, 36.05], [2.74, 1.81, 35.27], [0.62, 16.91, 35.27], [4.2, 19.08, 34.5], [3.05, 16.92, 33.83], [0.34, 1.8, 33.87], [1.87, 19.09, 33.18], [2.84, 1.8, 32.56], [0.61, 16.92, 32.57], [4.24, 19.1, 31.86], [0.45, 1.83, 31.2], [3.04, 16.9, 31.14], [2.03, 19.16, 30.23], [0.69, 17.12, 29.95], [2.87, 1.85, 29.78], [4.46, 19.32, 28.96], [2.76, 14.53, 40.6], [0.71, 10.68, 40.6], [4.08, 12.6, 40.12], [0.53, 14.8, 39.4], [2.93, 10.41, 39.4], [1.73, 12.6, 38.81], [0.61, 10.44, 37.97], [2.85, 14.77, 37.97], [4.08, 12.6, 37.33], [0.62, 14.75, 36.69], [2.84, 10.45, 36.69], [1.73, 12.6, 36.05], [2.93, 14.77, 35.27], [0.52, 10.43, 35.27], [4.09, 12.6, 34.49], [2.93, 10.45, 33.86], [0.54, 14.76, 33.83], [1.75, 12.61, 33.17], [2.99, 14.75, 32.5], [0.47, 10.43, 32.57], [4.12, 12.61, 31.85], [0.61, 14.77, 31.08], [2.84, 10.45, 31.12], [1.84, 12.66, 30.22], [0.42, 10.4, 29.99], [2.98, 14.71, 29.54], [4.28, 12.5, 29.04], [2.66, 8.05, 40.6], [0.61, 4.2, 40.6], [3.98, 6.12, 40.12], [0.43, 8.32, 39.4], [2.83, 3.93, 39.4], [1.63, 6.12, 38.81], [0.51, 3.96, 37.97], [2.75, 8.29, 37.97], [3.98, 6.12, 37.33], [0.52, 8.27, 36.69], [2.74, 3.97, 36.69], [1.63, 6.12, 36.05], [2.84, 8.29, 35.27], [0.42, 3.95, 35.27], [3.96, 6.11, 34.52], [2.81, 3.96, 33.88], [0.4, 8.27, 33.87], [1.59, 6.11, 33.2], [2.85, 8.28, 32.56], [0.32, 3.97, 32.58], [3.91, 6.1, 31.87], [0.43, 8.24, 31.2], [2.7, 3.96, 31.2], [1.5, 6.1, 30.22], [0.28, 4.05, 29.85], [2.78, 8.16, 29.89], [3.78, 6.12, 28.87]], "relaxed_positions_A": [[3.97, 3.24, 7.51], [0.71, 1.8, 7.4], [2.52, 4.68, 7.4], [1.68, 5.08, 8.75], [1.56, 1.4, 8.75], [2.35, 0.0, 8.51], [0.44, 4.04, 9.03], [2.79, 2.44, 9.03], [2.6, 5.06, 10.11], [0.63, 1.42, 10.11], [3.97, 3.24, 10.6], [4.7, 0.0, 11.52], [4.64, 4.77, 11.88], [3.3, 1.71, 11.87], [2.36, 1.81, 13.2], [0.87, 4.67, 13.2], [1.62, 3.24, 13.2], [1.17, 0.71, 13.2], [2.07, 5.77, 13.2], [3.29, 1.72, 14.55], [4.65, 4.76, 14.55], [0.0, 0.0, 14.86], [3.97, 3.24, 15.85], [0.68, 1.52, 16.17], [2.55, 4.96, 16.17], [1.63, 5.05, 17.51], [1.61, 1.43, 17.51], [2.35, 0.0, 17.51], [0.43, 3.95, 17.51], [2.8, 2.53, 17.51], [2.55, 4.96, 18.86], [0.68, 1.52, 18.86], [3.97, 3.24, 19.17], [0.0, 0.0, 20.16], [4.65, 4.76, 20.48], [3.29, 1.72, 20.48], [2.36, 1.81, 21.82], [0.87, 4.67, 21.82], [1.62, 3.24, 21.82], [1.17, 0.71, 21.82], [2.07, 5.77, 21.82], [3.28, 1.7, 23.15], [4.67, 4.78, 23.16], [0.02, 0.03, 23.47], [3.98, 3.24, 24.44], [0.61, 1.64, 24.73], [2.63, 4.8, 24.71], [1.73, 5.06, 26.05], [1.53, 1.37, 26.06], [1.2, 6.53, 25.59], [0.46, 4.05, 26.13], [2.77, 2.43, 26.14], [2.65, 5.12, 27.4], [0.62, 1.21, 27.39], [4.06, 3.07, 27.72], [2.5, 9.72, 7.51], [3.95, 8.28, 7.4], [1.05, 11.16, 7.4], [0.21, 11.56, 8.75], [4.79, 7.88, 8.75], [0.88, 6.48, 8.51], [3.68, 10.52, 9.03], [1.32, 8.92, 9.03], [1.13, 11.54, 10.11], [3.87, 7.9, 10.11], [2.5, 9.72, 10.6], [3.23, 6.48, 11.52], [3.17, 11.24, 11.88], [1.83, 8.19, 11.87], [0.89, 8.29, 13.2], [4.11, 11.15, 13.2], [4.85, 9.72, 13.2], [4.4, 7.19, 13.2], [0.6, 12.25, 13.2], [1.82, 8.19, 14.55], [3.19, 11.24, 14.55], [3.24, 6.48, 14.86], [2.5, 9.72, 15.85], [3.92, 8.0, 16.17], [1.08, 11.43, 16.17], [4.86, 11.53, 17.51], [0.14, 7.91, 17.51], [0.88, 6.48, 17.51], [3.67, 10.43, 17.51], [1.33, 9.01, 17.51], [1.08, 11.43, 18.86], [3.92, 8.0, 18.86], [2.5, 9.72, 19.17], [3.24, 6.48, 20.16], [3.19, 11.24, 20.48], [1.82, 8.19, 20.48], [0.89, 8.29, 21.82], [4.11, 11.15, 21.82], [4.85, 9.72, 21.82], [4.4, 7.19, 21.82], [0.6, 12.25, 21.82], [1.83, 8.21, 23.16], [3.15, 11.24, 23.17], [3.22, 6.45, 23.49], [2.51, 9.68, 24.49], [3.9, 7.99, 24.81], [0.93, 11.64, 24.91], [4.75, 11.58, 26.25], [0.28, 7.78, 26.01], [4.0, 13.0, 26.79], [3.51, 10.55, 26.14], [1.27, 9.07, 26.11], [0.86, 11.36, 27.65], [4.3, 7.45, 27.42], [2.41, 9.76, 27.87], [1.03, 16.2, 7.51], [2.48, 14.76, 7.4], [4.29, 17.64, 7.4], [3.44, 18.04, 8.75], [3.32, 14.36, 8.75], [4.12, 12.96, 8.51], [2.21, 17.0, 9.03], [4.56, 15.4, 9.03], [4.37, 18.01, 10.11], [2.4, 14.38, 10.11], [1.03, 16.2, 10.6], [1.77, 12.96, 11.52], [1.7, 17.72, 11.88], [0.36, 14.67, 11.87], [4.13, 14.77, 13.2], [2.64, 17.63, 13.2], [3.38, 16.2, 13.2], [2.94, 13.67, 13.2], [3.83, 18.73, 13.2], [0.35, 14.67, 14.55], [1.72, 17.72, 14.55], [1.77, 12.96, 14.86], [1.03, 16.2, 15.85], [2.45, 14.48, 16.17], [4.32, 17.91, 16.17], [3.4, 18.01, 17.51], [3.37, 14.39, 17.51], [4.12, 12.96, 17.51], [2.2, 16.91, 17.51], [4.57, 15.49, 17.51], [4.32, 17.91, 18.86], [2.45, 14.48, 18.86], [1.03, 16.2, 19.17], [1.77, 12.96, 20.16], [1.72, 17.72, 20.48], [0.35, 14.67, 20.48], [4.13, 14.77, 21.82], [2.64, 17.63, 21.82], [3.38, 16.2, 21.82], [2.94, 13.67, 21.82], [3.83, 18.73, 21.82], [0.36, 14.64, 23.17], [1.71, 17.7, 23.15], [1.78, 12.95, 23.51], [0.99, 16.18, 24.42], [2.43, 14.34, 25.05], [4.32, 17.85, 24.67], [3.28, 18.09, 25.89], [3.35, 14.47, 26.38], [2.46, 19.41, 25.54], [2.19, 16.9, 25.99], [4.63, 15.44, 26.14], [4.05, 18.25, 27.29], [2.64, 14.92, 27.81], [0.96, 16.5, 27.68], [2.61, 1.66, 40.7], [0.85, 17.24, 40.7], [4.22, 19.16, 40.22], [0.38, 1.92, 39.5], [3.07, 16.97, 39.5], [1.87, 19.16, 38.91], [0.75, 17.0, 38.08], [2.7, 1.89, 38.08], [4.22, 19.16, 37.43], [0.47, 1.87, 36.8], [2.98, 17.01, 36.79], [1.87, 19.16, 36.15], [2.78, 1.89, 35.38], [0.66, 16.99, 35.38], [4.24, 19.16, 34.59], [3.08, 16.99, 33.91], [0.39, 1.88, 33.97], [1.91, 19.18, 33.24], [2.91, 1.89, 32.65], [0.64, 17.0, 32.65], [4.27, 19.17, 31.92], [0.55, 1.89, 31.28], [3.04, 16.98, 31.21], [2.08, 19.24, 30.24], [0.67, 17.23, 30.03], [2.99, 1.93, 29.9], [4.5, 19.37, 28.95], [2.8, 14.62, 40.7], [0.75, 10.76, 40.7], [4.12, 12.68, 40.22], [0.58, 14.88, 39.5], [2.97, 10.49, 39.5], [1.77, 12.68, 38.91], [0.65, 10.52, 38.08], [2.9, 14.85, 38.08], [4.12, 12.68, 37.43], [0.67, 14.83, 36.8], [2.88, 10.54, 36.79], [1.77, 12.68, 36.15], [2.98, 14.85, 35.38], [0.57, 10.51, 35.38], [4.14, 12.69, 34.6], [2.96, 10.53, 33.96], [0.59, 14.84, 33.92], [1.8, 12.69, 33.23], [3.06, 14.83, 32.58], [0.5, 10.52, 32.72], [4.17, 12.7, 31.9], [0.68, 14.85, 31.14], [2.89, 10.52, 31.26], [1.91, 12.72, 30.3], [0.52, 10.64, 30.26], [3.06, 14.76, 29.58], [4.33, 12.56, 29.08], [2.71, 8.14, 40.7], [0.65, 4.28, 40.7], [4.02, 6.21, 40.22], [0.48, 8.4, 39.5], [2.87, 4.01, 39.5], [1.67, 6.2, 38.91], [0.55, 4.04, 38.08], [2.8, 8.37, 38.08], [4.02, 6.2, 37.43], [0.57, 8.35, 36.8], [2.78, 4.06, 36.79], [1.67, 6.2, 36.15], [2.88, 8.37, 35.38], [0.47, 4.03, 35.38], [3.99, 6.19, 34.6], [2.84, 4.04, 33.97], [0.45, 8.35, 33.96], [1.62, 6.18, 33.26], [2.89, 8.34, 32.66], [0.32, 4.05, 32.66], [3.95, 6.2, 31.95], [0.49, 8.35, 31.28], [2.65, 4.07, 31.28], [1.47, 6.2, 30.2], [0.21, 4.13, 29.92], [2.84, 8.25, 29.96], [3.73, 6.16, 28.84]], "largest_force_eV_per_A": 0.067}, "run_times": ["structure search with the learned potential PET-MAD and D3 (246 atoms): 859 s on 16 vCPUs (AMD EPYC).", "r²SCAN+rVV10 potentials and edges of a bulk crystal in our DFT code (11 atoms): 7 s on 16 vCPUs (AMD EPYC).", "HSE06 band edges of a bulk crystal in our DFT code (11 atoms): 8 s on 16 vCPUs (AMD EPYC).", "r²SCAN+rVV10 relaxation of a slab in our DFT code, 7 runs (81 to 246 atoms): 95 to 1,830 s each on 16 vCPUs (Intel Xeon).", "r²SCAN+rVV10 single point of a slab in our DFT code, 3 runs (246 atoms): 205 to 358 s each on 60 vCPUs (AMD EPYC, Intel Xeon).", "r²SCAN+rVV10 single point of a slab in our DFT code, 4 runs (81 to 165 atoms): 70 to 335 s each on 16 vCPUs (Intel Xeon)."]}